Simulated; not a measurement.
{"formula": "Sc3RhZn3Ge2", "space_group": "P-62m", "property": "Bader charges", "method": {"name": "r²SCAN, with Bader's analysis of the density", "program": "our DFT code", "known_error": "In our tests on over 100 crystals, our DFT code's and VASP's mean charges of an element differed by 0.01 e in the median, and by about 0.3 e at most, in perchlorates, where our DFT code's match a calculation with all the electrons."}, "notes": ["A Bader charge is not an oxidation state: in a salt it's usually smaller, and in an alloy it also counts how the atoms share the space.", "Our own script averages the atoms' charges, and gives any maximum of the density on a bond between two like atoms of a non-metal or metalloid to those atoms.", "Electrons between the atoms, as in an electride, count as an atom's unless the density has a maximum there."], "values": {"mean_charges_e": {"Sc": 1.56, "Rh": -1.44, "Zn": -0.05, "Ge": -1.53}, "mean_basin_volumes_Å3": {"Sc": 11.6, "Rh": 22.4, "Zn": 15.4, "Ge": 25.2}}, "structure": {"cell": {"a": 6.639, "c": 4.027}, "sites": [["Sc", "3f", 0.4094, 0, 0], ["Rh", "1a", 0, 0, 0], ["Zn", "3g", 0.7586, 0, 0.5], ["Ge", "2d", "1/3", "2/3", 0.5]], "relaxed_in": "r²SCAN", "starting_structure": "a guess, made by putting other elements into another crystal's structure, and relaxing or resizing it with learned potentials"}, "ground_state": {"method": "r²SCAN", "program": "our DFT code", "energy_above_hull_meV_per_atom": 1, "magnetic_order": "none"}, "run_times": {"this_property": ["Our DFT code, r²SCAN single point with Bader charges (9 atoms, 768 k-points): 36 s on 4 vCPUs (AMD EPYC)."]}}